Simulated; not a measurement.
{"material": "I4/mmm TiGa₃(112) on C2/c YNbO₄(010)", "family": "metals on semiconductors and insulators", "design": {"substrate": "YNbO4", "film": "TiGa3", "fit": 1}, "method": "One abrupt interface between two stoichiometric slabs in vacuum, at 0 K, with the film strained to the substrate. Indices are on the axes of each space group's standard setting. Each crystal was relaxed beforehand in r²SCAN+rVV10 in VASP. The learned potential PET-MAD ranked its faces and endings, and with D3 chose the arrangement, and but for magnetic metals and some other magnets set the film's thinning and inner displacements and each slab's far face, which DFT holds as they are. r²SCAN+rVV10 in our DFT code (PAW, 480 eV, dipole correction) relaxed up to 6 Å on each side of the interface, and the same atoms of each slab alone, for up to three pairs of endings. The values are those of the pair with the highest work of separation less the cost of its two cuts, which is the potential's less what the bare slabs gain in DFT. Band edges are those of the unstrained bulk crystals in HSE06, plus any spin–orbit shift from r²SCAN in VASP, lined up by the atoms' potentials in each slab's middle, and followed to the interface along any field there.", "check_against_measurements": {"summary": "The barriers were compared with published measurements on 249 pairs, whatever face was measured and with a pair's two barriers related by its measured gap, and were 0.45 eV off for electrons and 0.53 for holes (root mean square), with the largest misses on wide gaps. Their differences between two substrates under one metal beat predicting none, though for electrons only narrowly without the gaps of over 5 eV, but those between two metals on one substrate didn't: they were 0.44 eV off against 0.38, though 70% of those measured at 0.2 eV or more had the right sign. The works were compared with those of 62 pairs, mostly from liquid drops on ceramics or glass and then raised by 28% (the median by which the solid metals' calculated surface energies exceed their liquids' measured surface tensions), and were 0.76 J/m² too high on average, most of all on nitrides, SiC and diamond, and their differences were worse than predicting none (1.04 against 0.54 J/m²). The dipole is unchecked. Where two metals' barriers were calculated to differ by 0.65 eV or more, the measured difference was typically a third of that, so a ranking of metals is the calculation's, and may not hold in real contacts. The 25 electron barriers that were calculated at 0.6 eV or less, with 1.5 eV or more for holes, were 0.5 eV too low on average. About a fifth of the library was added after this comparison: most of its magnets, ordered alloys and semimetals, every crystal of over 24 atoms, and those with Pr, Nd or a noble gas. Eleven electron barriers with those metals, seven of them Cr's, were then 0.77 eV off, or 0.43 without Cr on BN, which was 2.2 eV too low. Three more were stopped unfinished.", "properties": {"electron barrier": {"bar": "missed, with an error in a change of substrate of 0.63 eV, against a bar of 0.40 and 1.31 for predicting no change", "least_change_taken_as_resolved": "0.65 eV"}, "hole barrier": {"bar": "missed, with an error in a change of substrate of 0.80 eV, against a bar of 0.40 and 1.71 for predicting no change", "least_change_taken_as_resolved": "0.8 eV"}}, "failed": {"a barrier's change between two metals on one substrate": "an error of 0.44 eV, against a bar of 0.40 and 0.38 for predicting no change", "work of separation": "an error in a change of 1.04 J/m², against a bar of 0.45 and 0.54 for predicting no change"}}, "known_limit": "Against measurements of liquid metals on crystals with a gap, this method's works of separation did worse than predicting no change. They are those of ideal, clean faces, and can be many times the measured ones, above all on diamond, SiC and nitrides. Our DFT code often warns that a k-mesh, which is shifted off Γ, lacks the crystal's symmetry. For 107 bulk crystals with that warning, the HSE06 gaps were within 0.1 eV of VASP's. Its effect on the slabs is untested.", "warnings": ["Nothing tests how far the two crystals would react in time, or whether this interface could be grown. Other faces, endings or oxygen contents can give very different values."], "substrate": {"formula": "YNbO4", "space_group": "C2/c", "lattice_lengths_A": [7.042, 10.927, 5.073], "face": "(010)", "cells_in_the_ending": 1, "outer_planes_before_relaxing": "O₂, YNb at 1.0 Å, O₂ at 2.0 Å, O₂ at 2.7 Å", "on_the_relaxed_bare_face": "each element's outermost atom lies at a depth of 0.0 Å for O, 1.0 Å for Y and 1.1 Å for Nb", "hse06_gap_eV": 5.18, "r2scan_rvv10_gap_without_spin_orbit_coupling_eV": 4.1, "spin_orbit_coupling_included": true, "bare_ionisation_energy_eV": 8.47, "bare_electron_affinity_eV": 3.29}, "film": {"formula": "TiGa3", "space_group": "I4/mmm", "lattice_lengths_A": [3.751, 3.751, 8.709], "face": "(112)", "cells_in_the_ending": 1, "outer_planes_before_relaxing": "TiGa₃, TiGa₃ at 2.3 Å", "on_the_relaxed_bare_face": "each element's outermost atom lies at a depth of 0.0 Å for Ga and 0.4 Å for Ti", "note": "The lattice lengths are the unstrained crystal's, and the bare levels the strained film's.", "bare_work_function_eV": 4.18}, "fit": "1 cell of TiGa₃(112) on 1 of YNbO₄(010), with [11-1] along [001], in 26.7 Å² and 72 atoms; the film is strained by +3.3% and −4.3% in the plane and +0.5% along its normal", "values": {"electron_barrier_eV": 0.46, "hole_barrier_eV": 4.73, "work_of_separation_J_per_m2": 1.08, "shortest_distance_across_A": 2.03, "interface_dipole_eV": 0.43}, "standard_errors": {}, "definitions": {"electron_barrier_eV": "The substrate's conduction edge less the Fermi level.", "hole_barrier_eV": "The Fermi level less the substrate's valence edge.", "work_of_separation_J_per_m2": "The energy to part the interface into two relaxed slabs, with the film still strained.", "shortest_distance_across_A": "The shortest distance between an atom of the substrate and one of the film.", "interface_dipole_eV": "How far joining raises the film's levels against the substrate's, from where a common vacuum level puts them."}, "search": ["the learned potential PET-MAD, with D3's dispersion, relaxed 32 placings, and has a work of separation of 1.33 J/m² for this one", "YNbO₄ ends, before relaxing and in one cell of its face, in O₂, YNb at 1.0 Å, O₂ at 2.0 Å, O₂ at 2.7 Å", "TiGa₃ ends, before relaxing and in one cell of its face, in TiGa₃, TiGa₃ at 2.3 Å"], "other_endings": [], "bonding": "shortest distance across 2.03 Å (Ti–O, the film's atom first); contacts within 1.17 times their covalent radii and 0.7 Å of both atoms' shortest: Ti–O 3.7 per nm² at 2.03 Å, Ga–O 3.7 per nm² at 2.19 Å, Ga–Y 7.5 per nm² at 3.29–3.32 Å", "structure": {"cell_A": [[5.073, 0.0, 0.0], [0.401, 5.27, 0.0], [0.0, 0.0, 48.0]], "symbols": "O O Y Nb O O O O Nb Y O O O O Y Nb O O O O Nb Y O O O O Y Nb O O O O Nb Y O O O O Y Nb O O O O Nb Y O O Ti Ga Ga Ga Ti Ga Ga Ga Ti Ga Ga Ga Ti Ga Ga Ga Ti Ga Ga Ga Ti Ga Ga Ga", "substrate_atoms": 48, "positions_from_the_learned_potential_A": [[5.23, 4.18, 6.73], [2.79, 1.1, 6.73], [1.47, 2.64, 7.72], [3.8, 0.0, 7.79], [2.98, 4.0, 8.61], [5.03, 1.26, 8.62], [2.44, 1.31, 9.42], [0.5, 3.96, 9.42], [1.27, 0.0, 10.2], [4.01, 2.64, 10.45], [5.13, 0.84, 11.32], [2.88, 4.43, 11.32], [2.66, 1.79, 12.2], [0.27, 3.48, 12.2], [4.21, 5.27, 13.1], [1.47, 2.64, 13.34], [0.31, 1.34, 14.16], [2.63, 3.93, 14.16], [5.17, 3.93, 14.86], [2.84, 1.34, 14.86], [4.01, 2.64, 15.68], [1.27, 0.0, 15.92], [2.81, 3.48, 16.82], [5.2, 1.79, 16.82], [5.4, 4.43, 17.67], [2.61, 0.84, 17.67], [1.47, 2.64, 18.57], [4.21, 5.27, 18.81], [3.05, 3.97, 19.63], [4.97, 1.3, 19.63], [2.43, 1.3, 20.32], [0.51, 3.97, 20.32], [1.27, 0.0, 21.14], [4.01, 2.64, 21.38], [0.07, 0.84, 22.28], [2.86, 4.43, 22.28], [2.67, 1.79, 23.18], [0.27, 3.48, 23.17], [3.81, 0.0, 23.99], [1.47, 2.64, 24.28], [0.25, 1.38, 25.12], [2.69, 3.89, 25.1], [5.24, 3.96, 25.83], [2.77, 1.31, 25.84], [4.0, 2.64, 26.51], [1.25, 0.01, 26.85], [2.95, 3.6, 27.7], [5.02, 1.7, 27.77], [3.46, 4.24, 40.96], [2.99, 1.6, 41.27], [0.52, 0.3, 41.1], [0.79, 3.05, 41.16], [4.57, 1.69, 38.9], [4.87, 4.32, 38.81], [2.18, 3.01, 38.84], [1.96, 0.39, 38.85], [1.12, 4.36, 36.58], [0.92, 1.72, 36.58], [3.36, 0.4, 36.56], [3.55, 3.04, 36.59], [2.31, 1.74, 34.33], [2.54, 4.38, 34.32], [4.96, 3.07, 34.31], [4.75, 0.43, 34.32], [3.92, 4.36, 32.02], [3.77, 1.73, 32.11], [1.1, 0.41, 32.05], [1.27, 3.05, 32.09], [5.13, 1.68, 29.78], [0.41, 4.32, 29.77], [2.73, 3.06, 29.75], [2.51, 0.5, 29.89]], "relaxed_positions_A": [[5.23, 4.18, 6.73], [2.79, 1.1, 6.73], [1.47, 2.64, 7.72], [3.8, 0.0, 7.79], [2.98, 4.0, 8.61], [5.03, 1.26, 8.62], [2.44, 1.31, 9.42], [0.5, 3.96, 9.42], [1.27, 0.0, 10.2], [4.01, 2.64, 10.45], [5.13, 0.84, 11.32], [2.88, 4.43, 11.32], [2.66, 1.79, 12.2], [0.27, 3.48, 12.2], [4.21, 5.27, 13.1], [1.47, 2.64, 13.34], [0.31, 1.34, 14.16], [2.63, 3.93, 14.16], [5.17, 3.93, 14.86], [2.84, 1.34, 14.86], [4.01, 2.64, 15.68], [1.27, 0.0, 15.92], [2.81, 3.48, 16.82], [5.2, 1.79, 16.82], [5.4, 4.43, 17.67], [2.61, 0.84, 17.67], [1.47, 2.64, 18.57], [4.21, 5.27, 18.81], [3.05, 3.97, 19.63], [4.97, 1.3, 19.63], [2.43, 1.3, 20.32], [0.51, 3.97, 20.32], [1.27, 0.0, 21.14], [4.01, 2.64, 21.38], [0.07, 0.84, 22.28], [2.86, 4.43, 22.28], [2.66, 1.79, 23.14], [0.27, 3.48, 23.14], [3.81, 0.01, 24.03], [1.47, 2.64, 24.27], [0.25, 1.38, 25.1], [2.7, 3.9, 25.07], [5.27, 3.96, 25.8], [2.76, 1.32, 25.81], [4.01, 2.65, 26.5], [1.26, 0.03, 26.87], [2.95, 3.61, 27.67], [5.0, 1.7, 27.76], [3.48, 4.21, 41.01], [3.0, 1.57, 41.31], [0.54, 0.27, 41.14], [0.81, 3.02, 41.2], [4.59, 1.66, 38.94], [4.88, 4.29, 38.85], [2.2, 2.98, 38.88], [1.98, 0.36, 38.9], [1.14, 4.32, 36.62], [0.94, 1.69, 36.62], [3.38, 0.37, 36.61], [3.57, 3.01, 36.63], [2.32, 1.72, 34.37], [2.55, 4.35, 34.35], [4.96, 3.04, 34.34], [4.76, 0.41, 34.36], [3.91, 4.34, 32.0], [3.71, 1.71, 32.11], [1.08, 0.41, 32.07], [1.25, 3.04, 32.13], [5.11, 1.69, 29.8], [0.41, 4.32, 29.78], [2.71, 3.06, 29.78], [2.49, 0.52, 29.88]], "largest_force_eV_per_A": 0.047}, "run_times": ["structure search with the learned potential PET-MAD and D3 (72 atoms): 141 s on 16 vCPUs (AMD EPYC).", "r²SCAN+rVV10 potentials and edges of a bulk crystal in our DFT code (12 atoms): 5 s on 16 vCPUs (AMD EPYC).", "HSE06 band edges of a bulk crystal in our DFT code (12 atoms): 24 s on 16 vCPUs (Intel Xeon).", "r²SCAN+rVV10 relaxation of a slab in our DFT code, 3 runs (24 to 72 atoms): 32 to 498 s each on 16 vCPUs (AMD EPYC, Intel Xeon).", "r²SCAN+rVV10 single point of a slab in our DFT code, 3 runs (24 to 72 atoms): 27 to 139 s each on 16 vCPUs (AMD EPYC, Intel Xeon)."]}